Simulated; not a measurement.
{"material": "Pnma YCuS₂(100) on P6₃/mmc BaAgSb(10-12)", "family": "junctions of semiconductors and insulators", "design": {"substrate": "BaAgSb", "film": "YCuS2", "fit": 1}, "method": "One abrupt interface between two stoichiometric slabs in vacuum, at 0 K, with the film strained to the substrate. Indices are on the axes of each space group's standard setting. Each crystal was relaxed beforehand in r²SCAN+rVV10 in VASP. The learned potential PET-MAD ranked its faces and endings, and with D3 chose the arrangement, and but for magnetic metals and some other magnets set the film's thinning and inner displacements and each slab's far face, which DFT holds as they are. r²SCAN+rVV10 in our DFT code (PAW, 480 eV, dipole correction) relaxed up to 6 Å on each side of the interface, and the same atoms of each slab alone, for up to three pairs of endings. The values are those of the pair with the highest work of separation less the cost of its two cuts, which is the potential's less what the bare slabs gain in DFT. Band edges are those of the unstrained bulk crystals in HSE06, plus any spin–orbit shift from r²SCAN in VASP, lined up by the atoms' potentials in each slab's middle, and followed to the interface along any field there.", "check_against_measurements": {"summary": "The valence offsets were compared with published measurements on 103 pairs, whatever face was measured, and the conduction offsets on 40, many of them derived from measured gaps. They were 0.91 and 0.93 eV off (root mean square). Half of the valence offsets were within 0.38 eV, but 19 missed by over 1 eV, and the worst by 3.9 eV. Sorted afterwards, those with a face that is said to be made neutral by a partly filled plane, or with a warning of a field, did no better than predicting no change, and those with a gap of over 6 eV were about 1.2 eV off. The work and the dipole are unchecked. About a fifth of the library was added after this comparison: most of its magnets, ordered alloys and semimetals, every crystal of over 24 atoms, and those with Pr, Nd or a noble gas.", "properties": {"valence offset": {"bar": "missed, with a mean error in a change of 0.92 eV, against a bar of 0.35 and 1.76 for predicting no change", "least_change_taken_as_resolved": "0.95 eV"}, "conduction offset": {"bar": "missed, with a mean error in a change of 0.70 eV, against a bar of 0.35 and 1.42 for predicting no change", "least_change_taken_as_resolved": "0.95 eV"}}}, "warnings": ["Nothing tests how far the two crystals would react in time, or whether this interface could be grown. Other faces, endings or oxygen contents can give very different values."], "substrate": {"formula": "BaAgSb", "space_group": "P6_3/mmc", "lattice_lengths_A": [4.844, 4.844, 9.208], "face": "(10-12)", "cells_in_the_ending": 1, "outer_planes_before_relaxing": "AgSb, Ba₂ at 0.5 Å, AgSb at 1.0 Å", "on_the_relaxed_bare_face": "each element's outermost atom lies at a depth of 0.0 Å for Sb, 0.2 Å for Ag and 0.3 Å for Ba", "hse06_gap_eV": 0.35, "r2scan_rvv10_gap_without_spin_orbit_coupling_eV": 0.26, "spin_orbit_coupling_included": true, "bare_ionisation_energy_eV": 3.27, "bare_electron_affinity_eV": 2.92}, "film": {"formula": "YCuS2", "space_group": "Pnma", "lattice_lengths_A": [13.398, 3.93, 6.229], "face": "(100)", "cells_in_the_ending": 1, "outer_planes_before_relaxing": "S, Y at 0.9 Å, CuS at 2.2 Å", "on_the_relaxed_bare_face": "each element's outermost atom lies at a depth of 0.0 Å for S, 1.1 Å for Y and 2.1 Å for Cu", "note": "The lattice lengths are the unstrained crystal's, and the bare levels the strained film's.", "hse06_gap_eV": 2.65, "r2scan_rvv10_gap_without_spin_orbit_coupling_eV": 1.89, "spin_orbit_coupling_included": true, "bare_ionisation_energy_eV": 6.26, "bare_electron_affinity_eV": 3.61}, "fit": "5 cells of YCuS₂(100) on 2 of BaAgSb(10-12), with [02-1] along [1-210], in 120.7 Å² and 216 atoms; the film is strained by +2.4% and −3.7% in the plane and +0.6% along its normal", "values": {"valence_offset_eV": -2.16, "conduction_offset_eV": 0.14, "work_of_separation_J_per_m2": 0.65, "shortest_distance_across_A": 2.58, "interface_dipole_eV": 0.83, "alignment": "between types I and II, as the two conduction edges are nearly level"}, "standard_errors": {}, "definitions": {"valence_offset_eV": "The film's valence edge less the substrate's.", "conduction_offset_eV": "The film's conduction edge less the substrate's.", "work_of_separation_J_per_m2": "The energy to part the interface into two relaxed slabs, with the film still strained.", "shortest_distance_across_A": "The shortest distance between an atom of the substrate and one of the film.", "interface_dipole_eV": "How far joining raises the film's levels against the substrate's, from where a common vacuum level puts them."}, "search": ["the learned potential PET-MAD, with D3's dispersion, relaxed 32 placings, and has a work of separation of 0.70 J/m² for this one", "BaAgSb ends, before relaxing and in one cell of its face, in AgSb, Ba₂ at 0.5 Å, AgSb at 1.0 Å", "YCuS₂ ends, before relaxing and in one cell of its face, in S, Y at 0.9 Å, CuS at 2.2 Å"], "other_endings": [], "bonding": "shortest distance across 2.58 Å (S–Ag, the film's atom first); contacts within 1.17 times their covalent radii and 0.7 Å of both atoms' shortest: S–Ag 1.7 per nm² at 2.58–2.84 Å, S–Ba 4.1 per nm² at 3.05–3.44 Å, Y–Sb 2.5 per nm² at 3.17–3.80 Å, Y–Ba 0.8 per nm² at 3.84 Å", "structure": {"cell_A": [[-9.688, 0.0, 0.0], [-4.844, -12.457, 0.0], [0.0, 0.0, 57.6]], "symbols": "Ag Sb Ba Ba Ag Sb Ag Sb Ba Ba Ag Sb Ag Sb Ba Ba Ag Sb Ag Sb Ba Ba Ag Sb Ag Sb Ba Ba Ag Sb Ag Sb Ba Ba Ag Sb Ag Sb Ba Ba Ag Sb Ag Sb Ba Ba Ag Sb Ag Sb Ba Ba Ag Sb Ag Sb Ba Ba Ag Sb Ag Sb Ba Ba Ag Sb Ag Sb Ba Ba Ag Sb Ag Sb Ba Ba Ag Sb Ag Sb Ba Ba Ag Sb Ag Sb Ba Ba Ag Sb Ag Sb Ba Ba Ag Sb S Y Cu S S Cu Y S S Y Cu S S Cu Y S S Y Cu S S Cu Y S S Y Cu S S Cu Y S S Y Cu S S Cu Y S S Y Cu S S Cu Y S S Y Cu S S Cu Y S S Y Cu S S Cu Y S S Y Cu S S Cu Y S S Y Cu S S Cu Y S S Y Cu S S Cu Y S S Y Cu S S Cu Y S S Y Cu S S Cu Y S S Y Cu S S Cu Y S S Y Cu S S Cu Y S", "substrate_atoms": 96, "positions_from_the_learned_potential_A": [[-7.26, -10.87, 7.22], [-4.84, -4.71, 6.97], [-7.26, -7.18, 7.27], [-9.69, -1.23, 7.45], [-7.26, -3.75, 7.92], [-9.69, -9.97, 7.8], [-4.84, -8.06, 9.9], [-7.26, -1.77, 9.93], [-9.69, -4.48, 10.47], [-7.27, -10.68, 10.55], [-9.68, -0.88, 11.01], [-7.26, -7.16, 10.98], [-7.27, -5.25, 13.06], [-4.84, -11.48, 13.06], [-7.27, -1.67, 13.58], [-9.69, -7.9, 13.58], [-7.27, -10.54, 14.1], [-9.69, -4.31, 14.1], [-4.84, -2.43, 16.17], [-7.27, -8.66, 16.17], [-9.69, -11.3, 16.68], [-7.27, -5.07, 16.68], [-9.69, -7.72, 17.2], [-7.27, -1.49, 17.2], [-7.27, -12.06, 19.27], [-4.84, -5.83, 19.27], [-7.27, -8.48, 19.78], [-9.69, -2.25, 19.78], [-7.27, -4.89, 20.3], [-9.69, -11.12, 20.3], [-4.84, -9.24, 22.37], [-7.27, -3.01, 22.37], [-9.69, -5.65, 22.88], [-7.27, -11.88, 22.88], [-9.69, -2.07, 23.4], [-7.27, -8.29, 23.4], [-7.29, -6.46, 25.47], [-4.83, -0.15, 25.47], [-7.29, -2.86, 25.92], [-9.71, -9.09, 25.99], [-7.29, -11.65, 26.62], [-9.67, -5.46, 26.48], [-4.9, -3.56, 28.45], [-7.16, -9.54, 28.61], [-4.71, -0.0, 29.4], [-7.21, -6.04, 29.09], [-9.69, -9.04, 29.43], [-7.22, -2.26, 29.21], [-12.11, -10.87, 7.22], [-9.68, -4.71, 6.97], [-12.11, -7.18, 7.27], [-4.84, -1.23, 7.45], [-2.42, -3.75, 7.92], [-4.84, -9.97, 7.8], [-9.69, -8.06, 9.9], [-2.42, -1.77, 9.93], [-4.84, -4.48, 10.47], [-12.11, -10.68, 10.55], [-4.84, -0.88, 11.01], [-12.11, -7.16, 10.98], [-2.42, -5.25, 13.06], [-9.69, -11.48, 13.06], [-2.42, -1.67, 13.58], [-4.84, -7.9, 13.58], [-12.11, -10.54, 14.1], [-4.84, -4.31, 14.1], [-9.69, -2.43, 16.17], [-12.11, -8.66, 16.17], [-4.84, -11.3, 16.68], [-2.42, -5.07, 16.68], [-4.84, -7.72, 17.2], [-2.42, -1.49, 17.2], [-12.11, -12.06, 19.27], [-9.69, -5.83, 19.27], [-12.11, -8.48, 19.78], [-4.84, -2.25, 19.78], [-2.42, -4.89, 20.3], [-4.84, -11.12, 20.3], [-9.69, -9.24, 22.37], [-2.42, -3.01, 22.37], [-4.84, -5.65, 22.88], [-12.11, -11.88, 22.88], [-4.84, -2.07, 23.4], [-12.11, -8.29, 23.4], [-12.1, -6.39, 25.4], [-9.72, -0.17, 25.48], [-2.45, -2.81, 26.08], [-4.82, -9.09, 25.99], [-12.11, -11.95, 26.68], [-4.87, -5.49, 26.42], [-9.72, -3.58, 28.61], [-12.13, -9.81, 28.41], [-0.23, -0.16, 29.17], [-2.47, -6.32, 28.8], [-4.7, -9.03, 29.8], [-2.58, -3.01, 29.77], [-6.85, -8.46, 50.63], [-5.31, -3.25, 49.54], [-6.32, -7.75, 48.54], [-4.94, -5.84, 48.4], [-8.27, -7.14, 47.28], [-6.91, -5.23, 47.26], [-7.84, -9.61, 46.05], [-6.44, -4.57, 45.12], [-6.92, -8.31, 43.88], [-7.35, -5.86, 42.94], [-7.42, -9.02, 41.78], [-4.94, -5.94, 41.63], [-8.36, -7.12, 40.63], [-5.88, -4.03, 40.48], [-5.95, -7.2, 39.32], [-6.38, -4.75, 38.38], [-6.87, -8.49, 37.14], [-5.48, -3.48, 36.19], [-6.38, -7.75, 35.05], [-4.95, -5.87, 34.91], [-8.37, -7.23, 33.85], [-6.95, -5.32, 33.89], [-7.92, -9.71, 32.68], [-6.43, -4.82, 31.75], [-5.88, -0.99, 50.63], [-9.18, -8.23, 49.54], [-5.35, -0.27, 48.54], [-8.82, -10.82, 48.4], [-12.15, -12.12, 47.28], [-10.78, -10.21, 47.26], [-6.87, -2.13, 46.05], [-10.31, -9.55, 45.12], [-5.95, -0.83, 43.88], [-11.23, -10.84, 42.94], [-6.45, -1.54, 41.78], [-8.82, -10.92, 41.63], [-12.23, -12.1, 40.63], [-9.75, -9.01, 40.48], [-9.82, -12.18, 39.32], [-10.26, -9.73, 38.38], [-5.9, -1.01, 37.14], [-9.33, -8.43, 36.25], [-5.42, -0.33, 35.03], [-8.84, -10.89, 34.95], [-12.21, -12.24, 33.84], [-10.85, -10.32, 33.96], [-7.1, -2.37, 32.45], [-10.39, -9.68, 31.8], [-9.76, -5.97, 50.63], [-8.21, -0.76, 49.54], [-9.22, -5.26, 48.54], [-7.85, -3.35, 48.4], [-11.18, -4.65, 47.28], [-9.82, -2.74, 47.26], [-10.75, -7.12, 46.05], [-9.34, -2.08, 45.12], [-9.83, -5.81, 43.88], [-10.26, -3.36, 42.94], [-10.33, -6.53, 41.78], [-7.85, -3.45, 41.63], [-11.26, -4.62, 40.63], [-8.78, -1.54, 40.48], [-8.85, -4.7, 39.32], [-9.29, -2.26, 38.38], [-9.77, -6.0, 37.14], [-8.36, -0.98, 36.25], [-9.3, -5.31, 35.03], [-7.91, -3.41, 34.91], [-11.26, -4.76, 33.84], [-9.94, -2.8, 33.92], [-10.9, -7.34, 32.85], [-9.58, -2.03, 31.82], [-13.63, -10.95, 50.63], [-2.4, -5.74, 49.54], [-13.1, -10.24, 48.54], [-11.73, -8.33, 48.4], [-5.37, -9.63, 47.28], [-4.0, -7.72, 47.26], [-4.93, -12.1, 46.05], [-3.53, -7.06, 45.12], [-13.7, -10.8, 43.88], [-4.45, -8.35, 42.94], [-4.51, -11.51, 41.78], [-11.72, -8.43, 41.63], [-5.45, -9.61, 40.63], [-2.97, -6.52, 40.48], [-12.73, -9.69, 39.32], [-3.48, -7.24, 38.38], [-13.65, -10.98, 37.14], [-2.58, -5.93, 36.24], [-13.22, -10.37, 35.01], [-11.85, -8.44, 35.02], [-5.43, -9.65, 33.87], [-4.1, -7.69, 33.71], [-5.09, -12.24, 33.03], [-3.56, -7.11, 31.56], [-2.98, -3.48, 50.63], [-6.28, -10.72, 49.54], [-2.44, -2.77, 48.54], [-1.07, -0.86, 48.4], [-4.4, -2.16, 47.28], [-3.03, -0.25, 47.26], [-3.96, -4.63, 46.05], [-7.4, -12.04, 45.12], [-3.04, -3.32, 43.88], [-3.48, -0.87, 42.94], [-3.54, -4.04, 41.78], [-1.07, -0.96, 41.63], [-4.48, -2.13, 40.63], [-6.85, -11.5, 40.48], [-2.07, -2.21, 39.32], [-7.35, -12.22, 38.38], [-2.99, -3.5, 37.14], [-6.44, -10.91, 36.28], [-2.63, -2.87, 34.97], [-1.23, -0.97, 35.14], [-4.55, -2.22, 33.76], [-3.13, -0.36, 33.74], [-3.87, -4.5, 32.34], [-7.33, -12.05, 31.66]], "relaxed_positions_A": [[-7.26, -10.87, 7.22], [-4.84, -4.71, 6.97], [-7.26, -7.18, 7.27], [-9.69, -1.23, 7.45], [-7.26, -3.75, 7.92], [-9.69, -9.97, 7.8], [-4.84, -8.06, 9.9], [-7.26, -1.77, 9.93], [-9.69, -4.48, 10.47], [-7.27, -10.68, 10.55], [-9.68, -0.88, 11.01], [-7.26, -7.16, 10.98], [-7.27, -5.25, 13.06], [-4.84, -11.48, 13.06], [-7.27, -1.67, 13.58], [-9.69, -7.9, 13.58], [-7.27, -10.54, 14.1], [-9.69, -4.31, 14.1], [-4.84, -2.43, 16.17], [-7.27, -8.66, 16.17], [-9.69, -11.3, 16.68], [-7.27, -5.07, 16.68], [-9.69, -7.72, 17.2], [-7.27, -1.49, 17.2], [-7.27, -12.06, 19.27], [-4.84, -5.83, 19.27], [-7.27, -8.48, 19.78], [-9.69, -2.25, 19.78], [-7.27, -4.89, 20.3], [-9.69, -11.12, 20.3], [-4.84, -9.24, 22.37], [-7.27, -3.01, 22.37], [-9.69, -5.65, 22.88], [-7.27, -11.88, 22.88], [-9.69, -2.07, 23.4], [-7.27, -8.29, 23.4], [-7.3, -6.44, 25.45], [-4.82, -0.16, 25.52], [-7.29, -2.84, 25.91], [-9.72, -9.08, 25.99], [-7.29, -11.64, 26.63], [-9.68, -5.48, 26.5], [-4.89, -3.55, 28.47], [-7.16, -9.53, 28.74], [-4.72, 0.0, 29.37], [-7.21, -5.99, 29.04], [-9.73, -9.03, 29.42], [-7.22, -2.26, 29.21], [-12.11, -10.87, 7.22], [-9.68, -4.71, 6.97], [-12.11, -7.18, 7.27], [-4.84, -1.23, 7.45], [-2.42, -3.75, 7.92], [-4.84, -9.97, 7.8], [-9.69, -8.06, 9.9], [-2.42, -1.77, 9.93], [-4.84, -4.48, 10.47], [-12.11, -10.68, 10.55], [-4.84, -0.88, 11.01], [-12.11, -7.16, 10.98], [-2.42, -5.25, 13.06], [-9.69, -11.48, 13.06], [-2.42, -1.67, 13.58], [-4.84, -7.9, 13.58], [-12.11, -10.54, 14.1], [-4.84, -4.31, 14.1], [-9.69, -2.43, 16.17], [-12.11, -8.66, 16.17], [-4.84, -11.3, 16.68], [-2.42, -5.07, 16.68], [-4.84, -7.72, 17.2], [-2.42, -1.49, 17.2], [-12.11, -12.06, 19.27], [-9.69, -5.83, 19.27], [-12.11, -8.48, 19.78], [-4.84, -2.25, 19.78], [-2.42, -4.89, 20.3], [-4.84, -11.12, 20.3], [-9.69, -9.24, 22.37], [-2.42, -3.01, 22.37], [-4.84, -5.65, 22.88], [-12.11, -11.88, 22.88], [-4.84, -2.07, 23.4], [-12.11, -8.29, 23.4], [-12.11, -6.39, 25.39], [-9.74, -0.18, 25.52], [-2.45, -2.83, 26.06], [-4.84, -9.08, 25.98], [-12.12, -11.9, 26.63], [-4.88, -5.49, 26.42], [-9.72, -3.6, 28.64], [-12.17, -9.85, 28.48], [-0.22, -0.16, 29.15], [-2.49, -6.35, 28.77], [-4.7, -9.06, 29.86], [-2.56, -3.04, 29.83], [-6.81, -8.46, 50.63], [-5.27, -3.25, 49.53], [-6.28, -7.75, 48.54], [-4.91, -5.84, 48.4], [-8.24, -7.14, 47.27], [-6.87, -5.23, 47.25], [-7.8, -9.61, 46.05], [-6.4, -4.57, 45.12], [-6.88, -8.3, 43.88], [-7.32, -5.85, 42.94], [-7.38, -9.02, 41.77], [-4.91, -5.94, 41.63], [-8.32, -7.11, 40.62], [-5.84, -4.03, 40.48], [-5.91, -7.19, 39.32], [-6.35, -4.75, 38.37], [-6.83, -8.48, 37.14], [-5.44, -3.47, 36.15], [-6.35, -7.77, 35.03], [-4.92, -5.88, 34.93], [-8.34, -7.25, 33.81], [-6.92, -5.33, 33.93], [-7.86, -9.71, 32.47], [-6.43, -4.87, 31.77], [-5.85, -0.99, 50.63], [-9.15, -8.23, 49.53], [-5.31, -0.27, 48.54], [-8.78, -10.82, 48.4], [-12.11, -12.12, 47.27], [-10.75, -10.21, 47.25], [-6.83, -2.13, 46.05], [-10.28, -9.55, 45.12], [-5.91, -0.83, 43.88], [-11.19, -10.84, 42.94], [-6.42, -1.54, 41.77], [-8.78, -10.92, 41.63], [-12.2, -12.1, 40.62], [-9.72, -9.01, 40.48], [-9.79, -12.18, 39.32], [-10.22, -9.73, 38.37], [-5.86, -1.01, 37.14], [-9.29, -8.44, 36.2], [-5.37, -0.31, 35.04], [-8.79, -10.87, 34.91], [-12.18, -12.25, 33.83], [-10.83, -10.32, 33.97], [-7.08, -2.4, 32.38], [-10.39, -9.72, 31.81], [-9.72, -5.97, 50.63], [-8.18, -0.76, 49.53], [-9.19, -5.26, 48.54], [-7.81, -3.34, 48.4], [-11.14, -4.65, 47.27], [-9.78, -2.74, 47.25], [-10.71, -7.12, 46.05], [-9.31, -2.08, 45.12], [-9.79, -5.81, 43.88], [-10.22, -3.36, 42.94], [-10.29, -6.53, 41.77], [-7.81, -3.44, 41.63], [-11.23, -4.62, 40.62], [-8.75, -1.54, 40.48], [-8.82, -4.7, 39.32], [-9.25, -2.26, 38.37], [-9.74, -5.99, 37.14], [-8.31, -0.98, 36.21], [-9.27, -5.35, 35.02], [-7.9, -3.43, 34.94], [-11.24, -4.76, 33.84], [-9.92, -2.79, 33.93], [-10.88, -7.35, 32.81], [-9.57, -2.06, 31.83], [-13.6, -10.95, 50.63], [-2.36, -5.74, 49.53], [-13.06, -10.24, 48.54], [-11.69, -8.33, 48.4], [-5.33, -9.63, 47.27], [-3.97, -7.72, 47.25], [-4.9, -12.1, 46.05], [-3.49, -7.06, 45.12], [-13.67, -10.8, 43.88], [-4.41, -8.34, 42.94], [-4.48, -11.51, 41.77], [-11.69, -8.43, 41.63], [-5.42, -9.6, 40.62], [-2.94, -6.52, 40.48], [-12.69, -9.69, 39.32], [-3.44, -7.24, 38.37], [-13.61, -10.98, 37.14], [-2.54, -5.92, 36.21], [-13.18, -10.37, 35.01], [-11.82, -8.44, 35.02], [-5.42, -9.66, 33.84], [-4.07, -7.72, 33.75], [-5.05, -12.25, 32.97], [-3.54, -7.14, 31.6], [-2.94, -3.48, 50.63], [-6.24, -10.72, 49.53], [-2.41, -2.76, 48.54], [-1.03, -0.85, 48.4], [-4.36, -2.15, 47.27], [-3.0, -0.24, 47.25], [-3.93, -4.62, 46.05], [-7.37, -12.04, 45.12], [-3.01, -3.32, 43.88], [-3.44, -0.87, 42.94], [-3.51, -4.03, 41.77], [-1.03, -0.95, 41.63], [-4.45, -2.13, 40.62], [-6.81, -11.5, 40.48], [-2.03, -2.21, 39.32], [-7.32, -12.22, 38.37], [-2.96, -3.5, 37.14], [-6.4, -10.9, 36.23], [-2.59, -2.88, 34.97], [-1.19, -0.96, 35.12], [-4.52, -2.23, 33.78], [-3.1, -0.39, 33.76], [-3.86, -4.53, 32.32], [-7.33, -12.13, 31.68]], "largest_force_eV_per_A": 0.055}, "run_times": ["structure search with the learned potential PET-MAD and D3 (216 atoms): 498 s on 16 vCPUs (AMD EPYC).", "r²SCAN+rVV10 potentials and edges of a bulk crystal in our DFT code, 2 runs (6 to 16 atoms): 5 to 6 s each on 16 vCPUs (AMD EPYC).", "HSE06 band edges of a bulk crystal in our DFT code, 2 runs (6 to 16 atoms): 10 to 11 s each on 16 vCPUs (AMD EPYC).", "r²SCAN+rVV10 relaxation of a slab in our DFT code, 3 runs (96 to 216 atoms): 281 to 1,787 s each on 16 vCPUs (AMD EPYC, Intel Xeon).", "r²SCAN+rVV10 single point of a slab in our DFT code (216 atoms): 339 s on 60 vCPUs (AMD EPYC).", "r²SCAN+rVV10 single point of a slab in our DFT code, 2 runs (96 to 120 atoms): 154 to 249 s each on 16 vCPUs (AMD EPYC, Intel Xeon)."]}